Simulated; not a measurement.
{"property": "nucleation of a metal on a surface: a small cluster, flat against heaped", "metal": "Fe", "atoms": 3, "substrate": "bare GaN(10-10)", "series": ["Fe clusters on bare GaN(10-10), by the number of atoms", "Clusters of 3 atoms on bare GaN(10-10), by the metal", "Clusters of 3 Fe atoms, by the substrate"], "slab": "The slab was cut from the bulk crystal, with 4 bilayers and a bare, relaxed back. The lowest 2 are held. Its cell has 96 atoms.", "method": "Plane-wave PAW DFT, with a dipole correction, a 2×2 k-mesh and 0.03 eV of Gaussian smearing, from which the energies are extrapolated to none. r²SCAN+rVV10 (cutoff 510 eV) chose the structures. PBEsol (510 eV) and rev-vdW-DF2 (510 eV) relaxed those again wherever they give a value, with no wider search. All are on r²SCAN+rVV10's lattice. In the DFT code each final energy had a search for lower electronic states with collinear spins, which doesn't try every magnetic order. There is no spin–orbit, zero-point or thermal term, and no vibrations were calculated. The free atom is in each method's lowest state, which needn't be the real atom's.", "search": "The learned potentials PET-MAD-S v1.6.0 and PET-OMat-S v1.0.0 (with D3) and a third one relaxed 370 random, grown and altered starts, and any that split or came within 4.3 Å of its periodic image was dropped. r²SCAN+rVV10 at 450 eV on a 1×1 k-mesh shifted off Γ began to relax 16 of their low structures, and went on with 7, of which 3 had the full settings. A potential also chose some of the relaxations' steps, but every structure here ends on DFT's own forces (at most 0.06 eV/Å, or 0.08 in the other relaxed methods).", "definitions": "A cluster is heaped if an atom sits on top of others, or stands over 1.2 Å above one and clearly further from the slab, so an upright one counts. Any other is called flat, and can be tilted, puckered or even three-dimensional. Either may be a saddle. One under which a bond of the slab has parted counts apart, as reacted. Reactions, alloying and defects weren't searched for. But for their difference, the energies are of the lower of flat and heaped, and a positive binding is a gain.", "known_errors": "This method missed our own marks against measurements. In r²SCAN+rVV10, dimers' binding on metals had a median error of 47% (0.09 eV; always guessing the measured median gives 34%), too strong in 6 of 14, with the right sign in 10 of 11 changes over 0.1 eV. Lone atoms' binding, nearly all on metals, had a median error of 26% (0.53 eV; always guessing the measured median gives 15%), too strong in 21 of 26, with the right sign in 48 of 62 changes over 0.1 eV. Whether the flat cluster of six is the lower gave the observed wetting in 50 of 59 pairs, and wrongly said 'wets' in 9 and 'does not wet' in 0, while guessing that metals alone are wetted gets 50. No nitride, silica or passivated face was among these. A search of twice the effort from another seed, on 25 random pairs of this sort, ended over 0.1 eV lower for 8 of 129 structures and as much higher for 1 (by at most 1.2 eV, or 11% of that one's binding against free atoms). It found 6 forms that the first hadn't, and missed 3. With a denser mesh (and a metal one layer thicker) or a wider sheet, the binding per atom of 12 clusters of four against free atoms moved by at most 0.09 eV (2%). Heaped less flat moved by at most 0.11 eV (10% of its mean size), but for one case whose new search missed the lowest heap, by 2.0 eV.", "doubts": ["Some of these results are doubtful; see the notes after them."], "energies_eV": {"heaped less flat, for the whole cluster (positive if flat is lower)": {"r²SCAN+rVV10": 1.04}, "binding per atom, against lone adatoms": {"r²SCAN+rVV10": 0.44, "PBEsol": 1.06, "rev-vdW-DF2": 0.84}, "binding of the last atom, against a lone adatom": {"r²SCAN+rVV10": 0.72, "PBEsol": 1.44, "rev-vdW-DF2": 1.11}, "energy per atom over the bulk metal": {"r²SCAN+rVV10": 1.57, "PBEsol": 1.75, "rev-vdW-DF2": 1.54}, "binding per atom, against free atoms": {"r²SCAN+rVV10": 3.31, "PBEsol": 3.9, "rev-vdW-DF2": 3.49}}, "agreement_on_the_sign": {"binding per atom, against lone adatoms": "all 3 methods agree"}, "changes_of_form": ["In PBEsol the heaped cluster became flat.", "In rev-vdW-DF2 the heaped cluster became flat."], "structures_in_r²SCAN+rVV10": {"surface_cell_ang": [[10.85, 0.0], [-4.94, 9.09]], "flat": {"shape": "planar", "raised_atoms": 0, "distances_between_neighbours_ang": [2.23, 2.35, 2.4], "each_atom's_nearest_in_the_slab_ang": ["N 1.88", "N 1.88", "Ga 2.56, Ga 2.57"], "heights_over_the_clean_slab's_highest_atom_but_H_ang": [1.77, 1.77, 2.14], "largest_move_of_a_slab_atom_but_H_ang": 0.39, "bader_charge_e": 0.73, "atoms'_Hirshfeld_moments_muB": [3.3, 3.4, 3.3], "moment_of_the_cell_muB": 10.0, "highest_filled_and_lowest_empty_level_on_the_mesh_from_the_vacuum_eV": [-4.21, -3.59], "binding_within_the_cluster_lifted_off_and_frozen_eV": 4.26, "binding_of_that_frozen_cluster_to_the_slab_eV": 5.67, "distance_to_its_periodic_image_ang": 8.4, "atoms_from_its_middle_ang": ["Fe -1.29 0.06 -0.12", "Fe 0.65 1.16 -0.12", "Fe 0.64 -1.22 0.24"], "nearest_slab_atoms_ang": ["N 1.09 1.34 -1.94", "N -1.72 -0.19 -1.94", "Ga -0.71 -1.89 -1.82", "Ga 1.95 -0.43 -1.83", "Ga -0.62 1.13 -2.81", "N 0.92 -1.70 -2.87", "Ga 2.21 2.67 -2.73"]}, "heaped": {"shape": "planar", "raised_atoms": 1, "distances_between_neighbours_ang": [2.31, 2.31, 2.33], "each_atom's_nearest_in_the_slab_ang": ["N 3.88", "N 1.93", "N 1.93"], "heights_over_the_clean_slab's_highest_atom_but_H_ang": [3.49, 1.53, 1.53], "largest_move_of_a_slab_atom_but_H_ang": 0.38, "bader_charge_e": 0.76, "atoms'_Hirshfeld_moments_muB": [3.8, 3.1, 3.1], "moment_of_the_cell_muB": 10.0, "highest_filled_and_lowest_empty_level_on_the_mesh_from_the_vacuum_eV": [-3.97, -3.41], "binding_within_the_cluster_lifted_off_and_frozen_eV": 4.28, "binding_of_that_frozen_cluster_to_the_slab_eV": 4.61, "distance_to_its_periodic_image_ang": 8.9, "atoms_from_its_middle_ang": ["Fe 0.12 -0.22 1.30", "Fe -1.09 -0.45 -0.65", "Fe 0.96 0.67 -0.65"], "nearest_slab_atoms_ang": ["N 1.87 -0.12 -2.16", "N -0.92 -1.64 -2.16", "Ga -2.41 1.26 -2.08", "Ga 0.26 2.71 -2.08", "Ga 0.15 -0.28 -3.14", "N -0.75 1.39 -3.17", "Ga -2.67 -1.85 -3.03", "Ga 3.01 1.23 -3.03"]}}, "lone_adatom": {"binding_against_the_free_atom_eV": {"r²SCAN+rVV10": 2.87, "PBEsol": 2.85, "rev-vdW-DF2": 2.64}, "in_r²SCAN+rVV10": {"each_atom's_nearest_in_the_slab_ang": ["N 1.93"], "heights_over_the_clean_slab's_highest_atom_but_H_ang": [1.56], "largest_move_of_a_slab_atom_but_H_ang": 0.4, "bader_charge_e": 0.46, "atoms'_Hirshfeld_moments_muB": [3.8], "moment_of_the_cell_muB": 4.0, "highest_filled_and_lowest_empty_level_on_the_mesh_from_the_vacuum_eV": [-4.74, -3.52]}}, "free_atom's_unpaired_electrons": {"r²SCAN+rVV10": 4.0, "PBEsol": 4.0, "rev-vdW-DF2": 4.0, "HSE06+D3(BJ)": 4.0}, "bulk_metal_cohesive_energy_eV": {"r²SCAN+rVV10": 4.88, "PBEsol": 5.66, "rev-vdW-DF2": 5.03}, "clean_slab_in_r²SCAN+rVV10": {"band_edges_from_the_vacuum_on_a_2x2_mesh_through_Gamma_eV": [-5.87, -3.91]}, "other_runs": "Those of the lone adatom, the clean slab and the other references are in this pair's record of two atoms, and each smaller cluster's in its own.", "notes_on_the_results": {"doubts": ["The lone adatom is only metastable. A separate search found one that stretches or opens a bond of the surface, and is more strongly bound by 0.94 eV in r²SCAN+rVV10 (25% of its binding)."]}, "run_times": ["relaxations with a learned potential, and not DFT, 4 runs (99 atoms): 1 to 13 s each on one shared H100.", "search for a cluster's structures on the learned potential PET-MAD-S v1.6.0 (99 atoms): 339 s on 8 vCPUs (Intel Xeon).", "search for a cluster's structures on the learned potential PET-OMat-S v1.0.0 (99 atoms): 361 s on 8 vCPUs (AMD EPYC).", "r²SCAN+rVV10 points of a first look at a cluster, in the DFT code, 9 runs (99 atoms): 11 to 14 s each on one H100.", "r²SCAN+rVV10 points of a first look at a cluster (first steps chosen on PET-MAD-S v1.6.0, corrected to them), in the DFT code, 4 runs (99 atoms): 18 to 22 s each on one H100.", "r²SCAN+rVV10 points of a first look at a cluster (first steps chosen on PET-OMat-S v1.0.0, corrected to them), in the DFT code, 3 runs (99 atoms): 18 to 19 s each on one H100.", "r²SCAN+rVV10 points that relax a cluster, in the DFT code, 3 runs (99 atoms): 11 to 18 s each on one H100.", "r²SCAN+rVV10 points that relax a cluster (first steps chosen on PET-OMat-S v1.0.0, corrected to them), in the DFT code, 2 runs (99 atoms): 15 to 32 s each on one H100.", "r²SCAN+rVV10 points that relax a cluster (first steps chosen on PET-MAD-S v1.6.0, corrected to them), in the DFT code, 2 runs (99 atoms): 25 to 30 s each on one H100.", "r²SCAN+rVV10 points that relax a cluster, with the search for lower states, in the DFT code (99 atoms): 36 s on one H100.", "r²SCAN+rVV10 points that relax a cluster, with the search for lower states (first steps chosen on PET-OMat-S v1.0.0, corrected to them), in the DFT code, 2 runs (99 atoms): 41 to 59 s each on one H100.", "PBEsol points that relax a cluster, with the search for lower states, in the DFT code, 2 runs (99 atoms): 32 to 37 s each on one H100.", "rev-vdW-DF2 points that relax a cluster, with the search for lower states, in the DFT code (99 atoms): 33 s on one H100.", "r²SCAN+rVV10 single points of a cluster lifted off its slab, with the search for lower states, in the DFT code, 2 runs (3 atoms): 17 to 19 s each on one H100.", "PBEsol points that relax a cluster, with the search for lower states (first steps chosen on PET-OMat-S v1.0.0, corrected to them), in the DFT code (99 atoms): 80 s on one H100.", "rev-vdW-DF2 points that relax a cluster, with the search for lower states (first steps chosen on PET-OMat-S v1.0.0, corrected to them), in the DFT code (99 atoms): 92 s on one H100."]}